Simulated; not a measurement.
{"series": "Paramagnetic defects on a site of O in crystalline InGaZnO₄, with Ga and Zn ordered in rows, at the charge +1", "what_changes": "what is there (a small v is a vacancy)", "about": "These values are gathered from the members' own records, and the series may have further members that aren't given here. A pair of members is compared in the methods that have both. The methods disagree on it if two put it in opposite orders, each by more than any stated margin, and it's otherwise too close to tell if one is within that margin. Signs are counted likewise. A percentage is null where the mean size is within the margin. Agreement between methods doesn't show that they're right.", "quantities": [{"quantity": "the principal hyperfine coupling of ⁶⁹Ga, for the shell and along the axis where it's largest in HSE06, in MHz", "methods_and_checks": ["These are calculated by DFT in VASP, in HSE06, a dielectric-dependent PBE0, r²SCAN and PBEsol, all at HSE06's static structure, with no spin–orbit coupling. Even in the hybrids, a small isotropic part can be off by tens of per cent or more for that reason, as each record's tests on radicals show. Each cell has one k-point. For the same spin density a coupling goes as 1/S. Against measured couplings, HSE06's median error in size was 7% for nuclei other than transition-metal guests' own, which passed our check, and 39% for those, which missed it: d³ and d⁵ ions were too small, and the d⁷ and d⁸ ions of Co, Ni and Cu too large."], "members": [{"member": "N_O, S = 1", "note": "on site 1 of O's 4 kinds (2 Ga and 2 Zn at a mean 1.99 Å in the crystal); never the lowest charge", "HSE06": -87.5, "DD-PBE0": -86.8, "r²SCAN": -95.6, "PBEsol": -83.3}, {"member": "S_O, S = 1/2", "note": "on site 3 of O's 4 kinds (2 Ga and 2 Zn at a mean 2.03 Å in the crystal); never the lowest charge", "HSE06": -38.5, "DD-PBE0": -38.3, "r²SCAN": -39.1, "PBEsol": -30.4}, {"member": "Se_O, S = 1/2", "note": "on site 3 of O's 4 kinds (2 Ga and 2 Zn at a mean 2.03 Å in the crystal); never the lowest charge", "HSE06": -43.2, "DD-PBE0": -42.6, "r²SCAN": -39.7, "PBEsol": -33.5}, {"member": "v_O, S = 1/2", "note": "on site 4 of O's 4 kinds (3 In and 1 Zn at a mean 2.12 Å in the crystal); never the lowest charge", "HSE06": 53.1, "DD-PBE0": 52.7, "r²SCAN": 61.0, "PBEsol": 75.0}], "agreement": {"margin": 1.0, "all methods": {"on_each_member's_sign": {"agree": 4, "disagree": 0}, "on_each_pair's_order": {"agree": 5, "disagree": 0, "too_close_to_tell": 1}}, "DD-PBE0 against HSE06": {"on_each_member's_sign": {"agree": 4, "disagree": 0}, "on_each_pair's_order": {"agree": 6, "disagree": 0}, "mean_difference": 0.275, "mean_absolute_difference_as_percent_of_the_mean_size": 0.9, "mean_absolute_difference_in_changes_between_members_as_percent_of_their_mean_size": 0.9}, "r²SCAN against HSE06": {"on_each_member's_sign": {"agree": 4, "disagree": 0}, "on_each_pair's_order": {"agree": 5, "disagree": 0, "too_close_to_tell": 1}, "mean_difference": 0.675, "mean_absolute_difference_as_percent_of_the_mean_size": 9.0, "mean_absolute_difference_in_changes_between_members_as_percent_of_their_mean_size": 12.2}, "PBEsol against HSE06": {"on_each_member's_sign": {"agree": 4, "disagree": 0}, "on_each_pair's_order": {"agree": 6, "disagree": 0}, "mean_difference": 11.0, "mean_absolute_difference_as_percent_of_the_mean_size": 19.7, "mean_absolute_difference_in_changes_between_members_as_percent_of_their_mean_size": 12.8}}}, {"quantity": "the principal hyperfine coupling of ¹¹⁵In, for the shell and along the axis where it's largest in HSE06, in MHz", "methods_and_checks": ["These are calculated by DFT in VASP, in HSE06, a dielectric-dependent PBE0, r²SCAN and PBEsol, all at HSE06's static structure, with no spin–orbit coupling. Even in the hybrids, a small isotropic part can be off by tens of per cent or more for that reason, as each record's tests on radicals show. Each cell has one k-point. For the same spin density a coupling goes as 1/S. Against measured couplings, HSE06's median error in size was 7% for nuclei other than transition-metal guests' own, which passed our check, and 39% for those, which missed it: d³ and d⁵ ions were too small, and the d⁷ and d⁸ ions of Co, Ni and Cu too large."], "members": [{"member": "N_O, S = 1", "note": "on site 1 of O's 4 kinds (2 Ga and 2 Zn at a mean 1.99 Å in the crystal); never the lowest charge", "HSE06": -23.8, "DD-PBE0": -23.3, "r²SCAN": -26.2, "PBEsol": -23.6}, {"member": "S_O, S = 1/2", "note": "on site 3 of O's 4 kinds (2 Ga and 2 Zn at a mean 2.03 Å in the crystal); never the lowest charge", "HSE06": -25.8, "DD-PBE0": -25.4, "r²SCAN": -21.9, "PBEsol": -14.2}, {"member": "Se_O, S = 1/2", "note": "on site 3 of O's 4 kinds (2 Ga and 2 Zn at a mean 2.03 Å in the crystal); never the lowest charge", "HSE06": -32.3, "DD-PBE0": -31.9, "r²SCAN": -28.9, "PBEsol": -20.1}, {"member": "v_O, S = 1/2", "note": "on site 4 of O's 4 kinds (3 In and 1 Zn at a mean 2.12 Å in the crystal); never the lowest charge", "HSE06": 1106.0, "DD-PBE0": 1093.0, "r²SCAN": 1075.0, "PBEsol": 1009.0}], "agreement": {"margin": 1.0, "all methods": {"on_each_member's_sign": {"agree": 4, "disagree": 0}, "on_each_pair's_order": {"agree": 4, "disagree": 2}}, "DD-PBE0 against HSE06": {"on_each_member's_sign": {"agree": 4, "disagree": 0}, "on_each_pair's_order": {"agree": 6, "disagree": 0}, "mean_difference": -2.92, "mean_absolute_difference_as_percent_of_the_mean_size": 1.2, "mean_absolute_difference_in_changes_between_members_as_percent_of_their_mean_size": 1.2}, "r²SCAN against HSE06": {"on_each_member's_sign": {"agree": 4, "disagree": 0}, "on_each_pair's_order": {"agree": 5, "disagree": 1}, "mean_difference": -6.52, "mean_absolute_difference_as_percent_of_the_mean_size": 3.4, "mean_absolute_difference_in_changes_between_members_as_percent_of_their_mean_size": 3.2}, "PBEsol against HSE06": {"on_each_member's_sign": {"agree": 4, "disagree": 0}, "on_each_pair's_order": {"agree": 4, "disagree": 2}, "mean_difference": -18.2, "mean_absolute_difference_as_percent_of_the_mean_size": 10.2, "mean_absolute_difference_in_changes_between_members_as_percent_of_their_mean_size": 9.9}}}, {"quantity": "the principal hyperfine coupling of ¹⁷O, for the shell and along the axis where it's largest in HSE06, in MHz", "methods_and_checks": ["These are calculated by DFT in VASP, in HSE06, a dielectric-dependent PBE0, r²SCAN and PBEsol, all at HSE06's static structure, with no spin–orbit coupling. Even in the hybrids, a small isotropic part can be off by tens of per cent or more for that reason, as each record's tests on radicals show. Each cell has one k-point. For the same spin density a coupling goes as 1/S. Against measured couplings, HSE06's median error in size was 7% for nuclei other than transition-metal guests' own, which passed our check, and 39% for those, which missed it: d³ and d⁵ ions were too small, and the d⁷ and d⁸ ions of Co, Ni and Cu too large."], "members": [{"member": "N_O, S = 1", "note": "on site 1 of O's 4 kinds (2 Ga and 2 Zn at a mean 1.99 Å in the crystal); never the lowest charge", "HSE06": -22.7, "DD-PBE0": -22.6, "r²SCAN": -26.3, "PBEsol": -22.8}, {"member": "S_O, S = 1/2", "note": "on site 3 of O's 4 kinds (2 Ga and 2 Zn at a mean 2.03 Å in the crystal); never the lowest charge", "HSE06": -60.7, "DD-PBE0": -60.7, "r²SCAN": -59.7, "PBEsol": -48.4}, {"member": "Se_O, S = 1/2", "note": "on site 3 of O's 4 kinds (2 Ga and 2 Zn at a mean 2.03 Å in the crystal); never the lowest charge", "HSE06": -68.2, "DD-PBE0": -68.1, "r²SCAN": -69.8, "PBEsol": -59.3}, {"member": "v_O, S = 1/2", "note": "on site 4 of O's 4 kinds (3 In and 1 Zn at a mean 2.12 Å in the crystal); never the lowest charge", "HSE06": -90.8, "DD-PBE0": -91.0, "r²SCAN": -86.4, "PBEsol": -78.3}], "agreement": {"margin": 1.0, "all methods": {"on_each_member's_sign": {"agree": 4, "disagree": 0}, "on_each_pair's_order": {"agree": 6, "disagree": 0}}, "DD-PBE0 against HSE06": {"on_each_member's_sign": {"agree": 4, "disagree": 0}, "on_each_pair's_order": {"agree": 6, "disagree": 0}, "mean_difference": 0.0, "mean_absolute_difference_as_percent_of_the_mean_size": 0.2, "mean_absolute_difference_in_changes_between_members_as_percent_of_their_mean_size": 0.5}, "r²SCAN against HSE06": {"on_each_member's_sign": {"agree": 4, "disagree": 0}, "on_each_pair's_order": {"agree": 6, "disagree": 0}, "mean_difference": 0.05, "mean_absolute_difference_as_percent_of_the_mean_size": 4.4, "mean_absolute_difference_in_changes_between_members_as_percent_of_their_mean_size": 12.6}, "PBEsol against HSE06": {"on_each_member's_sign": {"agree": 4, "disagree": 0}, "on_each_pair's_order": {"agree": 6, "disagree": 0}, "mean_difference": 8.4, "mean_absolute_difference_as_percent_of_the_mean_size": 13.9, "mean_absolute_difference_in_changes_between_members_as_percent_of_their_mean_size": 19.5}}}, {"quantity": "the principal hyperfine coupling of ⁶⁷Zn, for the shell and along the axis where it's largest in HSE06, in MHz", "methods_and_checks": ["These are calculated by DFT in VASP, in HSE06, a dielectric-dependent PBE0, r²SCAN and PBEsol, all at HSE06's static structure, with no spin–orbit coupling. Even in the hybrids, a small isotropic part can be off by tens of per cent or more for that reason, as each record's tests on radicals show. Each cell has one k-point. For the same spin density a coupling goes as 1/S. Against measured couplings, HSE06's median error in size was 7% for nuclei other than transition-metal guests' own, which passed our check, and 39% for those, which missed it: d³ and d⁵ ions were too small, and the d⁷ and d⁸ ions of Co, Ni and Cu too large."], "members": [{"member": "N_O, S = 1", "note": "on site 1 of O's 4 kinds (2 Ga and 2 Zn at a mean 1.99 Å in the crystal); never the lowest charge", "HSE06": -23.8, "DD-PBE0": -23.6, "r²SCAN": -27.4, "PBEsol": -20.8}, {"member": "S_O, S = 1/2", "note": "on site 3 of O's 4 kinds (2 Ga and 2 Zn at a mean 2.03 Å in the crystal); never the lowest charge. The a of Zn is rough here, as it leaves out the core's polarisation. VASP's term for that is 11% of it in r²SCAN and 21% of it in PBEsol.", "HSE06": -39.0, "DD-PBE0": -39.0, "r²SCAN": -38.2}, {"member": "Se_O, S = 1/2", "note": "on site 3 of O's 4 kinds (2 Ga and 2 Zn at a mean 2.03 Å in the crystal); never the lowest charge. The a of Zn is rough here, as it leaves out the core's polarisation. VASP's term for that is 11% of it in r²SCAN and 33% of it in PBEsol.", "HSE06": -29.9, "DD-PBE0": -29.8, "r²SCAN": -30.3}, {"member": "v_O, S = 1/2", "note": "on site 4 of O's 4 kinds (3 In and 1 Zn at a mean 2.12 Å in the crystal); never the lowest charge", "HSE06": 17.0, "DD-PBE0": 16.8, "r²SCAN": 16.9, "PBEsol": 21.1}]}]}